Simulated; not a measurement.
{"material": "Fd-3m LaPt₂(110) on R-3m SrCN₂(01-12)", "family": "metals on semiconductors and insulators", "design": {"substrate": "SrCN2", "film": "LaPt2", "fit": 1}, "method": "One abrupt interface between two stoichiometric slabs in vacuum, at 0 K, with the film strained to the substrate. Indices are on the axes of each space group's standard setting. Each crystal was relaxed beforehand in r²SCAN+rVV10 in VASP. The learned potential PET-MAD ranked its faces and endings, and with D3 chose the arrangement, and but for magnetic metals and some other magnets set the film's thinning and inner displacements and each slab's far face, which DFT holds as they are. r²SCAN+rVV10 in our DFT code (PAW, 480 eV, dipole correction) relaxed up to 6 Å on each side of the interface, and the same atoms of each slab alone, for up to three pairs of endings. The values are those of the pair with the highest work of separation less the cost of its two cuts, which is the potential's less what the bare slabs gain in DFT. Band edges are those of the unstrained bulk crystals in HSE06, plus any spin–orbit shift from r²SCAN in VASP, lined up by the atoms' potentials in each slab's middle, and followed to the interface along any field there.", "check_against_measurements": {"summary": "The barriers were compared with published measurements on 249 pairs, whatever face was measured and with a pair's two barriers related by its measured gap, and were 0.45 eV off for electrons and 0.53 for holes (root mean square), with the largest misses on wide gaps. Their differences between two substrates under one metal beat predicting none, though for electrons only narrowly without the gaps of over 5 eV, but those between two metals on one substrate didn't: they were 0.44 eV off against 0.38, though 70% of those measured at 0.2 eV or more had the right sign. The works were compared with those of 62 pairs, mostly from liquid drops on ceramics or glass and then raised by 28% (the median by which the solid metals' calculated surface energies exceed their liquids' measured surface tensions), and were 0.76 J/m² too high on average, most of all on nitrides, SiC and diamond, and their differences were worse than predicting none (1.04 against 0.54 J/m²). The dipole is unchecked. Where two metals' barriers were calculated to differ by 0.65 eV or more, the measured difference was typically a third of that, so a ranking of metals is the calculation's, and may not hold in real contacts. The 25 electron barriers that were calculated at 0.6 eV or less, with 1.5 eV or more for holes, were 0.5 eV too low on average. About a fifth of the library was added after this comparison: most of its magnets, ordered alloys and semimetals, every crystal of over 24 atoms, and those with Pr, Nd or a noble gas. Eleven electron barriers with those metals, seven of them Cr's, were then 0.77 eV off, or 0.43 without Cr on BN, which was 2.2 eV too low. Three more were stopped unfinished.", "properties": {"electron barrier": {"bar": "missed, with an error in a change of substrate of 0.63 eV, against a bar of 0.40 and 1.31 for predicting no change", "least_change_taken_as_resolved": "0.65 eV"}, "hole barrier": {"bar": "missed, with an error in a change of substrate of 0.80 eV, against a bar of 0.40 and 1.71 for predicting no change", "least_change_taken_as_resolved": "0.8 eV"}}, "failed": {"a barrier's change between two metals on one substrate": "an error of 0.44 eV, against a bar of 0.40 and 0.38 for predicting no change", "work of separation": "an error in a change of 1.04 J/m², against a bar of 0.45 and 0.54 for predicting no change"}}, "known_limit": "Against measurements of liquid metals on crystals with a gap, this method's works of separation did worse than predicting no change. They are those of ideal, clean faces, and can be many times the measured ones, above all on diamond, SiC and nitrides. Our DFT code often warns that a k-mesh, which is shifted off Γ, lacks the crystal's symmetry. For 107 bulk crystals with that warning, the HSE06 gaps were within 0.1 eV of VASP's. Its effect on the slabs is untested.", "warnings": ["Nothing tests how far the two crystals would react in time, or whether this interface could be grown. Other faces, endings or oxygen contents can give very different values."], "caution": "Some of these results are doubtful; see the notes after them.", "substrate": {"formula": "SrCN2", "space_group": "R-3m", "lattice_lengths_A": [3.952, 3.952, 15.122], "face": "(01-12)", "cells_in_the_ending": 1, "outer_planes_before_relaxing": "N, SrC at 0.5 Å, N at 1.0 Å", "on_the_relaxed_bare_face": "each element's outermost atom lies at a depth of 0.0 Å for N, 0.4 Å for C and 0.4 Å for Sr", "hse06_gap_eV": 4.41, "r2scan_rvv10_gap_without_spin_orbit_coupling_eV": 3.46, "spin_orbit_coupling_included": true, "bare_ionisation_energy_eV": 5.08, "bare_electron_affinity_eV": 0.68}, "film": {"formula": "LaPt2", "space_group": "Fd-3m", "lattice_lengths_A": [7.801, 7.801, 7.801], "face": "(110)", "cells_in_the_ending": 1, "outer_planes_before_relaxing": "Pt₂, La₂Pt₂ at 1.4 Å, Pt₂ at 2.8 Å", "on_the_relaxed_bare_face": "each element's outermost atom lies at a depth of 0.0 Å for La and 0.3 Å for Pt", "note": "The lattice lengths are the unstrained crystal's, and the bare levels the strained film's.", "bare_work_function_eV": 3.45}, "fit": "1 cell of LaPt₂(110) on 2 of SrCN₂(01-12), with [1-10] along [01-1-1], in 43.7 Å² and 78 atoms; the film is strained by +1.3% and +0.3% in the plane and −0.6% along its normal", "values": {"electron_barrier_eV": 1.75, "hole_barrier_eV": 2.66, "work_of_separation_J_per_m2": 1.08, "shortest_distance_across_A": 2.18, "interface_dipole_eV": 1.02}, "standard_errors": {}, "definitions": {"electron_barrier_eV": "The substrate's conduction edge less the Fermi level.", "hole_barrier_eV": "The Fermi level less the substrate's valence edge.", "work_of_separation_J_per_m2": "The energy to part the interface into two relaxed slabs, with the film still strained.", "shortest_distance_across_A": "The shortest distance between an atom of the substrate and one of the film.", "interface_dipole_eV": "How far joining raises the film's levels against the substrate's, from where a common vacuum level puts them."}, "search": ["the learned potential PET-MAD, with D3's dispersion, relaxed 30 placings of 3 pairs of endings, and has a work of separation of 1.25 J/m² for this one", "SrCN₂ ends, before relaxing and in one cell of its face, in N, SrC at 0.5 Å, N at 1.0 Å", "LaPt₂ ends, before relaxing and in one cell of its face, in Pt₂, La₂Pt₂ at 1.4 Å, Pt₂ at 2.8 Å"], "other_endings": ["in the same DFT with LaPt₂ ending in Pt, La₂Pt₂ at 1.4 Å, Pt₂ at 2.8 Å (the cut goes through a plane of Pt₂, and leaves it partly filled, with Pt), which ranks 0.11 J/m² behind: electron barrier 1.50 eV, hole barrier 2.90 eV, dipole +1.58 eV and work of separation 0.96 J/m², with a bare work function of 3.76 eV for LaPt₂ and Pt–N nearest across (its joined cell's furthest atom, of N, moved 0.53 Å)", "in the same DFT with LaPt₂ ending in La₂Pt₂, Pt₂ at 1.4 Å, La₂Pt₂ at 2.8 Å, which ranks 0.31 J/m² behind: electron barrier 0.84 eV, hole barrier 3.57 eV, dipole +1.29 eV and work of separation 0.80 J/m², with a bare work function of 2.80 eV for LaPt₂ and La–N nearest across (its joined cell's furthest atom, of N, moved 0.50 Å)"], "bonding": "shortest distance across 2.18 Å (Pt–N, the film's atom first); contacts within 1.17 times their covalent radii and 0.7 Å of both atoms' shortest: Pt–N 2.3 per nm² at 2.18 Å, La–N 2.3 per nm² at 2.53 Å, La–C 2.3 per nm² at 3.22 Å, Pt–Sr 6.9 per nm² at 3.34–3.64 Å", "structure": {"cell_A": [[0.0, 5.533, 0.0], [-7.904, 0.0, 0.0], [0.0, 0.0, 44.8]], "symbols": "N Sr C N N Sr C N N Sr C N N Sr C N N Sr C N N Sr C N N Sr C N N Sr C N N Sr C N N Sr C N N Sr C N N Sr C N La La Pt Pt Pt Pt La La Pt Pt Pt Pt La La Pt Pt Pt Pt La La Pt Pt Pt Pt La La Pt Pt Pt Pt", "substrate_atoms": 48, "positions_from_the_learned_potential_A": [[-7.9, 2.3, 6.97], [-1.97, 3.84, 7.37], [-3.95, 1.14, 7.33], [-3.95, 5.49, 7.71], [-1.98, 3.76, 9.94], [-3.95, 5.4, 10.37], [-1.98, 2.62, 10.41], [-1.98, 1.5, 10.89], [-0.0, 5.19, 13.0], [-1.98, 1.3, 13.51], [-3.95, 4.07, 13.51], [-3.95, 2.94, 14.02], [-1.98, 1.07, 16.12], [-3.95, 2.71, 16.63], [-1.98, 5.48, 16.63], [-1.98, 4.35, 17.14], [-0.01, 2.6, 19.32], [-2.03, 4.27, 19.68], [-3.98, 1.45, 19.92], [-4.01, 0.38, 20.52], [-2.08, 3.97, 22.24], [-3.86, 0.1, 23.13], [-1.95, 2.85, 22.7], [-1.8, 1.73, 23.19], [-3.95, 2.3, 6.97], [-5.93, 3.84, 7.37], [-7.9, 1.14, 7.33], [-7.9, 5.49, 7.71], [-5.93, 3.76, 9.94], [-7.9, 5.4, 10.37], [-5.93, 2.62, 10.41], [-5.93, 1.5, 10.89], [-3.95, 5.19, 13.0], [-5.93, 1.3, 13.51], [0.0, 4.07, 13.51], [-7.9, 2.94, 14.02], [-5.93, 1.07, 16.12], [0.0, 2.71, 16.63], [-5.93, 5.48, 16.63], [-5.93, 4.35, 17.14], [-3.95, 2.52, 19.31], [-5.89, 4.21, 19.73], [-7.9, 1.46, 19.76], [-7.87, 0.3, 20.19], [-5.82, 3.9, 22.51], [-7.89, 5.46, 22.69], [-6.03, 2.86, 23.1], [-6.25, 1.77, 23.69], [-5.86, 4.68, 37.82], [-0.33, 1.91, 37.83], [-3.09, 3.29, 37.34], [-3.09, 0.52, 37.34], [-5.34, 1.91, 36.7], [-0.85, 4.67, 36.69], [-2.06, 1.9, 34.92], [-4.12, 4.67, 34.92], [-7.04, 0.52, 35.08], [-7.05, 3.28, 35.08], [-1.08, 4.67, 33.67], [-5.09, 1.9, 33.68], [-6.05, 4.67, 32.31], [-0.12, 1.9, 32.31], [-3.09, 3.29, 32.3], [-3.09, 0.52, 32.3], [-5.06, 1.9, 30.93], [-1.11, 4.66, 30.94], [-1.91, 1.9, 29.29], [-4.08, 4.67, 29.56], [-7.02, 0.5, 29.6], [-7.03, 3.29, 29.6], [-1.19, 4.66, 28.27], [-5.12, 1.9, 28.23], [-6.21, 4.69, 26.72], [-0.78, 1.99, 25.44], [-3.22, 3.31, 26.88], [-3.21, 0.52, 26.87], [-5.36, 1.84, 25.63], [-1.03, 4.73, 25.63]], "relaxed_positions_A": [[-7.9, 2.3, 6.97], [-1.97, 3.84, 7.37], [-3.95, 1.14, 7.33], [-3.95, 5.49, 7.71], [-1.98, 3.76, 9.94], [-3.95, 5.4, 10.37], [-1.98, 2.62, 10.41], [-1.98, 1.5, 10.89], [0.0, 5.19, 13.0], [-1.98, 1.3, 13.51], [-3.95, 4.07, 13.51], [-3.95, 2.94, 14.02], [-1.98, 1.07, 16.12], [-3.95, 2.71, 16.63], [-1.98, 5.48, 16.63], [-1.98, 4.35, 17.14], [0.02, 2.49, 19.26], [-1.99, 4.14, 19.72], [-3.94, 1.35, 19.82], [-3.93, 0.26, 20.39], [-2.02, 3.8, 22.25], [-3.91, -0.07, 23.08], [-1.94, 2.7, 22.78], [-1.86, 1.58, 23.3], [-3.95, 2.3, 6.97], [-5.93, 3.84, 7.37], [-7.9, 1.14, 7.33], [-7.9, 5.49, 7.71], [-5.93, 3.76, 9.94], [-7.9, 5.4, 10.37], [-5.93, 2.62, 10.41], [-5.93, 1.5, 10.89], [-3.95, 5.19, 13.0], [-5.93, 1.3, 13.51], [0.0, 4.07, 13.51], [-7.9, 2.94, 14.02], [-5.93, 1.07, 16.12], [0.0, 2.71, 16.63], [-5.93, 5.48, 16.63], [-5.93, 4.35, 17.14], [-3.95, 2.44, 19.24], [-5.89, 4.14, 19.75], [-7.89, 1.36, 19.74], [-7.9, 0.22, 20.21], [-5.85, 3.84, 22.35], [-7.88, 5.4, 22.78], [-5.9, 2.7, 22.78], [-5.95, 1.54, 23.2], [-6.6, 4.42, 37.59], [-1.08, 1.65, 37.6], [-3.83, 3.02, 37.11], [-3.83, 0.26, 37.11], [-6.08, 1.64, 36.47], [-1.59, 4.41, 36.46], [-2.81, 1.64, 34.69], [-4.86, 4.4, 34.69], [-7.78, 0.25, 34.85], [-7.79, 3.02, 34.85], [-1.82, 4.4, 33.45], [-5.84, 1.64, 33.45], [-6.8, 4.4, 32.08], [-0.86, 1.64, 32.08], [-3.83, 3.02, 32.08], [-3.83, 0.25, 32.08], [-5.81, 1.64, 30.71], [-1.85, 4.4, 30.71], [-2.74, 1.65, 29.22], [-4.82, 4.4, 29.37], [-7.8, 0.25, 29.39], [-7.79, 3.02, 29.38], [-1.9, 4.42, 28.05], [-5.91, 1.61, 28.0], [-6.81, 4.4, 26.59], [-1.26, 1.69, 25.76], [-3.94, 3.03, 26.72], [-3.92, 0.25, 26.7], [-6.1, 1.52, 25.38], [-1.75, 4.44, 25.44]], "largest_force_eV_per_A": 0.018}, "notes_on_the_results": {"warnings": ["Alone, the slab of LaPt₂ has rearranged, moving an atom of La by 1.6 Å. Its bare levels are that slab's, and the work is measured against it."]}, "run_times": ["structure search with the learned potential PET-MAD and D3 (78 atoms): 296 s on 16 vCPUs (AMD EPYC).", "r²SCAN+rVV10 potentials and edges of a bulk crystal in our DFT code (4 atoms): 8 s on 16 vCPUs (AMD EPYC).", "HSE06 band edges of a bulk crystal in our DFT code (4 atoms): 6 s on 16 vCPUs (AMD EPYC).", "r²SCAN+rVV10 relaxation of a slab in our DFT code, 7 runs (30 to 78 atoms): 52 to 662 s each on 16 vCPUs (AMD EPYC, Intel Xeon).", "r²SCAN+rVV10 single point of a slab in our DFT code, 6 runs (30 to 78 atoms): 48 to 188 s each on 16 vCPUs (Intel Xeon).", "r²SCAN+rVV10 relaxation of a slab in our DFT code (30 atoms): 159 s on 16 vCPUs (AMD EPYC).", "r²SCAN+rVV10 single point of a slab in our DFT code (30 atoms): 152 s on 16 vCPUs (Intel Xeon)."]}